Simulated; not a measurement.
{"material": "I4/mmm Ba₂HfS₄(001) on Pmc2₁ ScAlN₂(010) [wurtzite (10-10)]", "family": "junctions of semiconductors and insulators", "design": {"substrate": "ScAlN2", "film": "Ba2HfS4", "fit": 1}, "method": "One abrupt interface between two stoichiometric slabs in vacuum, at 0 K, with the film strained to the substrate. Indices are on the axes of each space group's standard setting. Each crystal was relaxed beforehand in r²SCAN+rVV10 in VASP. The learned potential PET-MAD ranked its faces and endings, and with D3 chose the arrangement, and but for magnetic metals and some other magnets set the film's thinning and inner displacements and each slab's far face, which DFT holds as they are. r²SCAN+rVV10 in our DFT code (PAW, 480 eV, dipole correction) relaxed up to 6 Å on each side of the interface, and the same atoms of each slab alone, for up to three pairs of endings. The values are those of the pair with the highest work of separation less the cost of its two cuts, which is the potential's less what the bare slabs gain in DFT. Band edges are those of the unstrained bulk crystals in HSE06, plus any spin–orbit shift from r²SCAN in VASP, lined up by the atoms' potentials in each slab's middle, and followed to the interface along any field there.", "check_against_measurements": {"summary": "The valence offsets were compared with published measurements on 103 pairs, whatever face was measured, and the conduction offsets on 40, many of them derived from measured gaps. They were 0.91 and 0.93 eV off (root mean square). Half of the valence offsets were within 0.38 eV, but 19 missed by over 1 eV, and the worst by 3.9 eV. Sorted afterwards, those with a face that is said to be made neutral by a partly filled plane, or with a warning of a field, did no better than predicting no change, and those with a gap of over 6 eV were about 1.2 eV off. The work and the dipole are unchecked. About a fifth of the library was added after this comparison: most of its magnets, ordered alloys and semimetals, every crystal of over 24 atoms, and those with Pr, Nd or a noble gas.", "properties": {"valence offset": {"bar": "missed, with a mean error in a change of 0.92 eV, against a bar of 0.35 and 1.76 for predicting no change", "least_change_taken_as_resolved": "0.95 eV"}, "conduction offset": {"bar": "missed, with a mean error in a change of 0.70 eV, against a bar of 0.35 and 1.42 for predicting no change", "least_change_taken_as_resolved": "0.95 eV"}}}, "known_limit": "Our DFT code often warns that a k-mesh, which is shifted off Γ, lacks the crystal's symmetry. For 107 bulk crystals with that warning, the HSE06 gaps were within 0.1 eV of VASP's. Its effect on the slabs is untested.", "warnings": ["Under this face, ScAlN₂'s ordered cell has planes with unlike shares of Sc and Al, where a random alloy's are alike. So its bare levels and the values belong to this ordering and ending, and needn't be the alloy's.", "ScAlN₂ is a small ordered cell, which stands for a crystal whose mixed atoms are usually disordered. Its gap and band edges may differ from a random one's by a few tenths of an eV.", "Nothing tests how far the two crystals would react in time, or whether this interface could be grown. Other faces, endings or oxygen contents can give very different values."], "substrate": {"formula": "ScAlN2", "space_group": "Pmc2_1", "lattice_lengths_A": [3.322, 5.916, 4.934], "face": "(010)", "cells_in_the_ending": 1, "outer_planes_before_relaxing": "ScN, AlN at 1.0 Å, AlN at 2.8 Å", "on_the_relaxed_bare_face": "each element's outermost atom lies at a depth of 0.0 Å for Sc, 0.0 Å for N and 0.9 Å for Al", "hse06_gap_eV": 4.21, "r2scan_rvv10_gap_without_spin_orbit_coupling_eV": 3.37, "spin_orbit_coupling_included": false, "bare_ionisation_energy_eV": 4.51, "bare_electron_affinity_eV": 0.3}, "film": {"formula": "Ba2HfS4", "space_group": "I4/mmm", "lattice_lengths_A": [4.922, 4.922, 15.737], "face": "(001)", "cells_in_the_ending": 1, "outer_planes_before_relaxing": "S, Ba at 0.3 Å, HfS₂ at 2.6 Å", "on_the_relaxed_bare_face": "each element's outermost atom lies at a depth of 0.0 Å for S, 0.4 Å for Ba and 2.5 Å for Hf", "note": "The lattice lengths are the unstrained crystal's, and the bare levels the strained film's.", "hse06_gap_eV": 1.62, "r2scan_rvv10_gap_without_spin_orbit_coupling_eV": 1.15, "spin_orbit_coupling_included": true, "bare_ionisation_energy_eV": 4.93, "bare_electron_affinity_eV": 3.31}, "fit": "2 cells of Ba₂HfS₄(001) on 3 of ScAlN₂(010), with [010] along [001], in 49.2 Å² and 138 atoms; the film is strained by +1.2% and +0.2% in the plane and −0.2% along its normal", "values": {"valence_offset_eV": -0.84, "conduction_offset_eV": -3.43, "work_of_separation_J_per_m2": 1.61, "shortest_distance_across_A": 2.59, "interface_dipole_eV": -0.42, "alignment": "staggered (type II), with the lower conduction edge in Ba₂HfS₄ and the higher valence edge in ScAlN₂"}, "standard_errors": {}, "definitions": {"valence_offset_eV": "The film's valence edge less the substrate's.", "conduction_offset_eV": "The film's conduction edge less the substrate's.", "work_of_separation_J_per_m2": "The energy to part the interface into two relaxed slabs, with the film still strained.", "shortest_distance_across_A": "The shortest distance between an atom of the substrate and one of the film.", "interface_dipole_eV": "How far joining raises the film's levels against the substrate's, from where a common vacuum level puts them."}, "search": ["the learned potential PET-MAD, with D3's dispersion, relaxed 32 placings, and has a work of separation of 1.71 J/m² for this one", "ScAlN₂ ends, before relaxing and in one cell of its face, in ScN, AlN at 1.0 Å, AlN at 2.8 Å", "Ba₂HfS₄ ends, before relaxing and in one cell of its face, in S, Ba at 0.3 Å, HfS₂ at 2.6 Å", "ScAlN₂'s indices are on its ordered cell's axes, and its (010) is the (10-10) face of its parent wurtzite"], "other_endings": [], "bonding": "shortest distance across 2.59 Å (S–Sc, the film's atom first); contacts within 1.17 times their covalent radii and 0.7 Å of both atoms' shortest: S–Sc 8.1 per nm² at 2.59–3.14 Å, Ba–N 6.1 per nm² at 2.71–2.92 Å, Ba–Al 2.0 per nm² at 3.36 Å", "structure": {"cell_A": [[0.0, 4.934, 0.0], [-9.965, 0.0, 0.0], [0.0, 0.0, 57.6]], "symbols": "Sc N Al N N Al N Sc Sc N Al N N Al N Sc Sc N Al N N Al N Sc Sc N Al N N Al N Sc Sc N Al N N Al N Sc Sc N Al N N Al N Sc Sc N Al N N Al N Sc Sc N Al N N Al N Sc Sc N Al N N Al N Sc Sc N Al N N Al N Sc Sc N Al N N Al N Sc Sc N Al N N Al N Sc S Ba Hf S S Ba S S Ba Hf S S Ba S S Ba Hf S S Ba S S Ba Hf S S Ba S S Ba Hf S S Ba S S Ba Hf S S Ba S", "substrate_atoms": 96, "positions_from_the_learned_potential_A": [[-6.65, 4.9, 6.56], [-6.65, 2.86, 6.58], [-4.99, 2.43, 7.42], [-4.99, 0.51, 7.56], [-4.99, 2.97, 9.23], [-4.99, 4.84, 9.35], [-6.65, 0.31, 10.26], [-6.65, 2.47, 10.31], [-6.64, 0.0, 12.38], [-6.64, 2.77, 12.42], [-4.98, 2.38, 13.35], [-4.98, 0.5, 13.47], [-4.98, 2.96, 15.12], [-4.98, 4.84, 15.24], [-6.64, 0.31, 16.17], [-6.64, 2.47, 16.22], [-6.64, 0.0, 18.29], [-6.64, 2.77, 18.34], [-4.98, 2.38, 19.27], [-4.98, 0.5, 19.39], [-4.98, 2.96, 21.04], [-4.98, 4.84, 21.16], [-6.64, 0.31, 22.08], [-6.64, 2.47, 22.13], [-6.65, 0.0, 24.2], [-6.64, 2.77, 24.25], [-4.97, 2.38, 25.17], [-4.97, 0.5, 25.23], [-4.97, 2.96, 26.95], [-4.97, 4.86, 27.02], [-6.59, 0.35, 27.94], [-6.7, 2.44, 27.96], [-3.33, 4.9, 6.56], [-3.33, 2.86, 6.58], [-1.67, 2.43, 7.42], [-1.67, 0.51, 7.56], [-1.67, 2.97, 9.23], [-1.67, 4.84, 9.35], [-3.33, 0.31, 10.26], [-3.33, 2.47, 10.31], [-3.32, 0.0, 12.38], [-3.32, 2.77, 12.42], [-1.66, 2.38, 13.35], [-1.66, 0.5, 13.47], [-1.66, 2.96, 15.12], [-1.66, 4.84, 15.24], [-3.32, 0.31, 16.17], [-3.32, 2.47, 16.22], [-3.32, 0.0, 18.29], [-3.32, 2.77, 18.34], [-1.66, 2.38, 19.27], [-1.66, 0.5, 19.39], [-1.66, 2.96, 21.04], [-1.66, 4.84, 21.16], [-3.32, 0.31, 22.08], [-3.32, 2.47, 22.13], [-3.3, 0.01, 24.2], [-3.31, 2.77, 24.25], [-1.64, 2.38, 25.16], [-1.65, 0.51, 25.29], [-1.6, 2.99, 26.92], [-1.66, 4.89, 27.1], [-3.36, 0.35, 27.95], [-3.25, 2.44, 27.96], [-0.01, 4.9, 6.56], [-0.01, 2.86, 6.58], [-8.31, 2.43, 7.42], [-8.31, 0.51, 7.56], [-8.31, 2.97, 9.23], [-8.31, 4.84, 9.35], [-0.0, 0.31, 10.26], [-0.0, 2.47, 10.31], [0.0, 0.0, 12.38], [0.0, 2.77, 12.42], [-8.3, 2.38, 13.35], [-8.3, 0.5, 13.47], [-8.3, 2.96, 15.12], [-8.3, 4.84, 15.24], [0.0, 0.31, 16.17], [0.0, 2.47, 16.22], [0.0, 0.0, 18.29], [0.0, 2.77, 18.34], [-8.3, 2.38, 19.27], [-8.3, 0.5, 19.39], [-8.3, 2.96, 21.04], [-8.3, 4.84, 21.16], [0.0, 0.31, 22.08], [0.0, 2.47, 22.13], [-9.96, 0.01, 24.21], [-9.96, 2.77, 24.23], [-8.31, 2.38, 25.16], [-8.3, 0.51, 25.29], [-8.34, 2.99, 26.92], [-8.29, 4.89, 27.1], [-9.96, 0.38, 28.02], [-9.95, 2.5, 28.07], [-7.46, 2.66, 51.04], [-9.94, 0.19, 50.61], [-7.46, 2.66, 48.53], [-7.45, 0.19, 48.49], [-9.95, 2.66, 48.49], [-9.95, 0.2, 46.27], [-7.46, 2.66, 45.94], [-9.95, 0.2, 43.2], [-7.46, 2.66, 42.87], [-9.95, 0.2, 40.64], [-9.95, 2.66, 40.64], [-7.46, 0.2, 40.64], [-2.47, 2.66, 38.42], [-9.95, 0.2, 38.09], [-7.46, 2.66, 35.34], [-9.95, 0.2, 35.02], [-2.47, 2.66, 32.84], [-2.54, 0.19, 32.81], [-9.95, 2.65, 32.95], [-9.95, 0.19, 30.75], [-2.13, 2.7, 30.27], [-2.48, 2.66, 51.04], [-4.96, 0.19, 50.61], [-2.47, 2.66, 48.53], [-2.47, 0.19, 48.49], [-4.96, 2.66, 48.49], [-4.97, 0.2, 46.27], [-2.47, 2.66, 45.94], [-4.97, 0.2, 43.2], [-2.47, 2.66, 42.87], [-4.97, 0.2, 40.64], [-4.96, 2.66, 40.64], [-2.48, 0.2, 40.64], [-7.46, 2.66, 38.42], [-4.97, 0.2, 38.09], [-2.47, 2.66, 35.34], [-4.97, 0.2, 35.02], [-7.47, 2.66, 32.84], [-7.38, 0.19, 32.82], [-4.97, 2.63, 32.53], [-4.95, 0.14, 30.39], [-7.81, 2.69, 30.28]], "relaxed_positions_A": [[-6.65, 4.9, 6.56], [-6.65, 2.86, 6.58], [-4.99, 2.43, 7.42], [-4.99, 0.51, 7.56], [-4.99, 2.97, 9.23], [-4.99, 4.84, 9.35], [-6.65, 0.31, 10.26], [-6.65, 2.47, 10.31], [-6.64, 0.0, 12.38], [-6.64, 2.77, 12.42], [-4.98, 2.38, 13.35], [-4.98, 0.5, 13.47], [-4.98, 2.96, 15.12], [-4.98, 4.84, 15.24], [-6.64, 0.31, 16.17], [-6.64, 2.47, 16.22], [-6.64, 0.0, 18.29], [-6.64, 2.77, 18.34], [-4.98, 2.38, 19.27], [-4.98, 0.5, 19.39], [-4.98, 2.96, 21.04], [-4.98, 4.84, 21.16], [-6.64, 0.31, 22.08], [-6.64, 2.47, 22.13], [-6.65, 0.0, 24.2], [-6.64, 2.78, 24.25], [-4.98, 2.37, 25.17], [-4.97, 0.49, 25.25], [-4.97, 2.95, 26.97], [-4.97, 4.85, 27.02], [-6.59, 0.35, 27.96], [-6.7, 2.43, 27.96], [-3.33, 4.9, 6.56], [-3.33, 2.86, 6.58], [-1.67, 2.43, 7.42], [-1.67, 0.51, 7.56], [-1.67, 2.97, 9.23], [-1.67, 4.84, 9.35], [-3.33, 0.31, 10.26], [-3.33, 2.47, 10.31], [-3.32, 0.0, 12.38], [-3.32, 2.77, 12.42], [-1.66, 2.38, 13.35], [-1.66, 0.5, 13.47], [-1.66, 2.96, 15.12], [-1.66, 4.84, 15.24], [-3.32, 0.31, 16.17], [-3.32, 2.47, 16.22], [-3.32, 0.0, 18.29], [-3.32, 2.77, 18.34], [-1.66, 2.38, 19.27], [-1.66, 0.5, 19.39], [-1.66, 2.96, 21.04], [-1.66, 4.84, 21.16], [-3.32, 0.31, 22.08], [-3.32, 2.47, 22.13], [-3.3, 0.0, 24.2], [-3.31, 2.78, 24.25], [-1.64, 2.37, 25.16], [-1.65, 0.5, 25.3], [-1.61, 2.97, 26.93], [-1.66, 4.88, 27.11], [-3.36, 0.35, 27.96], [-3.25, 2.43, 27.96], [-0.01, 4.9, 6.56], [-0.01, 2.86, 6.58], [-8.31, 2.43, 7.42], [-8.31, 0.51, 7.56], [-8.31, 2.97, 9.23], [-8.31, 4.84, 9.35], [-0.0, 0.31, 10.26], [-0.0, 2.47, 10.31], [0.0, 0.0, 12.38], [0.0, 2.77, 12.42], [-8.3, 2.38, 13.35], [-8.3, 0.5, 13.47], [-8.3, 2.96, 15.12], [-8.3, 4.84, 15.24], [0.0, 0.31, 16.17], [0.0, 2.47, 16.22], [0.0, 0.0, 18.29], [0.0, 2.77, 18.34], [-8.3, 2.38, 19.27], [-8.3, 0.5, 19.39], [-8.3, 2.96, 21.04], [-8.3, 4.84, 21.16], [0.0, 0.31, 22.08], [0.0, 2.47, 22.13], [-9.96, 0.0, 24.21], [-9.96, 2.78, 24.23], [-8.31, 2.37, 25.16], [-8.3, 0.5, 25.3], [-8.34, 2.97, 26.93], [-8.29, 4.88, 27.11], [-9.96, 0.37, 28.03], [-9.96, 2.49, 28.05], [-7.47, 2.66, 51.08], [-9.95, 0.19, 50.66], [-7.46, 2.66, 48.57], [-7.45, 0.19, 48.53], [-9.95, 2.66, 48.53], [-9.95, 0.19, 46.31], [-7.46, 2.66, 45.99], [-9.95, 0.19, 43.24], [-7.46, 2.66, 42.91], [-9.95, 0.19, 40.69], [-9.95, 2.66, 40.69], [-7.46, 0.19, 40.69], [-2.48, 2.66, 38.46], [-9.95, 0.19, 38.13], [-7.46, 2.66, 35.39], [-9.95, 0.19, 35.06], [-2.47, 2.66, 32.86], [-2.52, 0.19, 32.87], [-9.95, 2.65, 32.97], [-9.95, 0.19, 30.74], [-2.17, 2.7, 30.3], [-2.48, 2.66, 51.08], [-4.96, 0.19, 50.66], [-2.48, 2.66, 48.57], [-2.47, 0.19, 48.53], [-4.97, 2.66, 48.53], [-4.97, 0.19, 46.31], [-2.48, 2.66, 45.99], [-4.97, 0.19, 43.24], [-2.48, 2.66, 42.91], [-4.97, 0.19, 40.69], [-4.97, 2.66, 40.69], [-2.48, 0.19, 40.69], [-7.46, 2.66, 38.46], [-4.97, 0.19, 38.13], [-2.48, 2.66, 35.39], [-4.97, 0.19, 35.06], [-7.46, 2.66, 32.86], [-7.42, 0.19, 32.87], [-4.97, 2.64, 32.61], [-4.97, 0.14, 30.38], [-7.77, 2.7, 30.3]], "largest_force_eV_per_A": 0.068}, "run_times": ["structure search with the learned potential PET-MAD and D3 (138 atoms): 170 s on 16 vCPUs (Intel Xeon).", "r²SCAN+rVV10 potentials and edges of a bulk crystal in our DFT code, 2 runs (7 to 8 atoms): 4 to 10 s each on 16 vCPUs (AMD EPYC).", "HSE06 band edges of a bulk crystal in our DFT code, 2 runs (7 to 8 atoms): 5 to 9 s each on 16 vCPUs (AMD EPYC).", "r²SCAN+rVV10 relaxation of a slab in our DFT code, 3 runs (42 to 138 atoms): 62 to 405 s each on 16 vCPUs (Intel Xeon).", "r²SCAN+rVV10 single point of a slab in our DFT code, 3 runs (42 to 138 atoms): 33 to 166 s each on 16 vCPUs (Intel Xeon)."]}